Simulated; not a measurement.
{"reaction": "Ru(cymene) + N2O → RuO(cymene) + N2", "what": "Oxidation in the gas: N2O gives its O to the metal.", "abbreviations": {"cymene": "p-cymene, C10H14"}, "about": "One reaction of two uncharged molecules in the gas. The first is a precursor for atomic layer or chemical vapour deposition, a fragment of one or the product of its earlier exchanges, and the other a co-reactant, etchant, by-product or radical that it may meet. Such reactions run where doses overlap, and are only analogues of those on a surface. The reaction was listed by rule, so the same pair may react faster in another way, and its molecules may never have been made. Each is taken as a monomer, though some, such as BH3 and many of Al's, dimerise. Formulas show which atoms are joined, and no multiple bonds.", "method": {"program": "PySCF 2.15.1, in Gaussian basis sets with density fitting. Elements beyond Kr have scalar-relativistic core potentials, and lighter ones no relativity.", "search": "The learned potential OrbMol-v2 searched each molecule's shapes, conformers and spins. It sought the path from random guesses with the bonds half made, and by drawing the free molecules together, and followed each saddle down on both sides. Isomers of one complex are taken to interconvert freely.", "structures": "The lowest few forms of each molecule and the lowest path's saddles were relaxed in ωB97X-D3(BJ), in def2-TZVP with def2-SVP on C and H. So were that path's intermediates, and the reactants' complex and the deepest one where the potential binds them by over 34 kJ/mol, in one whole spin. That functional also gave the harmonic vibrations (by finite differences), the dipoles, the Mayer bond orders and the Hirshfeld charges, whose free atoms are spherical, spin-restricted Hartree–Fock ones. A structure that is marked as repeated is ωB97X-V's instead, as are its vibrations.", "energies": "Single points on those structures in def2-TZVPD, with no counterpoise correction. ωB97M-V is the main method, and each molecule has the spin that is lowest in it. Open shells are unrestricted, and so is a singlet saddle, pair's complex or molecule with a partly filled d shell, where ωB97X-D3(BJ) finds that lower. Those states were tested for stability only in that functional, from which the others start. The d⁰ molecules of Cr, Ru and Os were tested too, unless a doubt says otherwise, but are taken as open shells only where all four functionals prefer that by 8 kJ/mol or more, since exact exchange favours it. Other singlet molecules are restricted and untested. r²SCAN has no exact exchange, and usually puts barriers too low. Spin–orbit coupling is left out, but for the levels of free O, OH and halogen atoms, which are from separate first-order PBE0 runs in our DFT code.", "thermal_terms": "Ideal gases at 1 bar, of rigid rotors with unscaled harmonic vibrations, each in one conformer. The entropy of modes under about 100 cm⁻¹ is damped by Grimme's formula. All the methods share these terms.", "rates": "Transition-state theory from the free reactants over each saddle, with Eckart's tunnelling. That is in series with their meeting, as hard spheres 5 Å across, and with the products' parting, by detailed balance with such a meeting (or for a single product, with its falling apart at kT/h). They're forward rates, in the limit of high pressure, with any complex in a steady state. An error of 10 kJ/mol changes one eightfold at 300 °C. The shared entropies' error can be tenfold too, and isn't in the spread."}, "known_errors": ["Against measurements on small molecules, ωB97M-V missed three of our five marks. Its reaction enthalpies are off by 7 kJ/mol on average (8%) in 27 cases with no transition metal, which passed, and by 20 (24%) in 14 with one, which missed. Its 16 rates of abstraction are off threefold on average, which passed. Its 12 other rates are off twentyfold, and their changes between like cases by 106%, which missed. The worst are its only two of transition metals: Ti(NMe2)4 with NH3 is ten million times too slow, for no known reason, and Fe(CO)4 with H2, which changes spin, 20,000 times too fast. Its 20 activation energies are off by 7 kJ/mol (42%), which missed. In that order CCSD(T), which lacks that Ti case, is off by 6%, 16%, elevenfold, eightfold and 21%. Four more cases have no calculated rate. Nearly all the rates are of silanes and germanes, and none is of Mo, W, Ru, Rh or Ir, nor of an exchange between centres, a silylation, an addition to an oxo or a transfer of O.", "In 47 random cases with a rate, most of them small, a separate search from other random starts gave one over ten times higher in 1 (2%), by 300,000 times, and over ten times lower in 2.", "DFT refines only the potential's lowest saddle for a stage, unless that fails. "], "molecules": {"Ru(cymene)": {"repeated": "So it was repeated in ωB97X-V, which gave any structure and vibrations here. ", "spin": "triplet", "other_spins_over_it_kJ_mol": {"singlet, as one determinant that mixes spins (⟨S²⟩ is 1.01 in ωB97M-V), so the pure spin's gap can be twice this": {"ωB97M-V": 33.0, "PW6B95-D3(BJ)": 28.9, "PBE0-D3(BJ)": 31.7, "r²SCAN-D4": 36.2}}, "charges_e": ["Ru +0.19"], "dipole_D": 0.45, "symmetry_number": 1}, "N2O": {"spin": "singlet", "reacting_bonds": ["N–O 1.18 Å, order 1.74"], "charges_e": ["N +0.22"], "dipole_D": 0.16, "symmetry_number": 1}, "RuO(cymene)": {"spin": "singlet", "reacting_bonds": ["Ru–O 1.71 Å, order 1.81"], "charges_e": ["Ru +0.34"], "dipole_D": 5.55, "symmetry_number": 1}, "N2": {"spin": "singlet", "dipole_D": 0.0, "symmetry_number": 2}}, "reaction_enthalpy_at_298_K_kJ_mol": {"ωB97M-V": -345.2, "PW6B95-D3(BJ)": -327.6, "PBE0-D3(BJ)": -307.1, "r²SCAN-D4": -341.5, "range": "38.1 kJ/mol, 12% of their mean size", "signs": "agree"}, "of_which_zero_point_kJ_mol": -0.3, "reaction_entropy_at_298_K_J_mol_K": -16.9, "ωB97M-V_reaction_free_energy_at_1_bar_kJ_mol": {"100 °C": -338.5, "200 °C": -336.3, "300 °C": -334.1, "400 °C": -331.8}, "paths": [{"whole_spin": "singlet", "tries": 224, "path": "The lowest found. A lower one may exist.", "stages": [{"saddle_between": "the reactants' complex and the products' complex, by descents in DFT", "imaginary_mode_cm-1": "117i", "enthalpy_over_the_free_reactants_at_298_K_kJ_mol": {"ωB97M-V": -20.1, "PW6B95-D3(BJ)": -24.0, "PBE0-D3(BJ)": -30.3, "r²SCAN-D4": -61.5, "range": "41.4 kJ/mol, 122% of their mean size", "signs": "agree"}, "of_which_zero_point_kJ_mol": 4.7, "entropy_at_298_K_J_mol_K": -178.7, "parting": ["N–O 1.24 Å, order 1.53"], "forming": ["Ru–O 3.23 Å, order 0.15"], "other_bonds_between_the_two": ["Ru–N 1.83 Å, order 1.18", "Ru–N 2.75 Å, order 0.20"], "charge_on_the_first_reactants_atoms_e": 0.57, "structure_Å": "Ru 0.00 0.00 0.00; C -2.40 1.70 -1.71; H -1.71 2.04 -2.49; H -3.40 1.55 -2.16; H -2.49 2.49 -0.96; C -1.92 0.41 -1.08; C -2.27 0.09 0.26; H -2.86 0.80 0.84; C -1.76 -1.06 0.90; H -1.98 -1.24 1.95; C -0.85 -1.92 0.20; C -0.28 -3.13 0.92; H -0.17 -2.84 1.97; C -1.28 -4.29 0.83; H -1.43 -4.60 -0.22; H -0.91 -5.16 1.39; H -2.26 -4.01 1.25; C 1.11 -3.55 0.41; H 1.52 -4.33 1.06; H 1.05 -3.97 -0.61; H 1.80 -2.69 0.40; C -0.56 -1.64 -1.18; H 0.15 -2.27 -1.72; C -1.09 -0.48 -1.81; H -0.80 -0.23 -2.84; N 1.82 -0.15 0.07; N 2.60 0.82 0.31; O 2.66 1.76 -0.50"}]}, {"whole_spin": "triplet", "tries": 888, "path": "The lowest found. A lower one may exist.", "stages": [{"imaginary_mode_cm-1": "62i", "enthalpy_over_the_free_reactants_at_298_K_kJ_mol": {"ωB97M-V": -16.4, "PW6B95-D3(BJ)": -21.7, "PBE0-D3(BJ)": -29.3, "r²SCAN-D4": -49.9, "range": "33.5 kJ/mol, 114% of their mean size", "signs": "agree"}, "of_which_zero_point_kJ_mol": 3.9, "entropy_at_298_K_J_mol_K": -163.7, "parting": ["N–O 1.24 Å, order 1.51"], "forming": ["Ru–O 3.29 Å, order 0.08"], "other_bonds_between_the_two": ["Ru–N 2.04 Å, order 0.57"], "charge_on_the_first_reactants_atoms_e": 0.45, "spin_on_them": 1.12, "structure_Å": "Ru 0.00 0.00 0.00; C -1.64 -0.63 -2.97; H -2.65 -0.85 -3.34; H -1.30 0.30 -3.45; H -0.97 -1.44 -3.29; C -1.64 -0.49 -1.47; C -1.91 0.77 -0.85; H -2.06 1.65 -1.49; C -1.96 0.92 0.56; H -2.16 1.90 0.99; C -1.66 -0.17 1.42; C -1.71 -0.02 2.93; H -1.76 1.06 3.14; C -3.01 -0.66 3.46; H -3.10 -0.50 4.55; H -3.90 -0.23 2.97; H -3.01 -1.75 3.28; C -0.48 -0.58 3.63; H -0.38 -1.67 3.48; H 0.44 -0.10 3.27; H -0.55 -0.41 4.72; C -1.32 -1.42 0.79; H -1.01 -2.26 1.41; C -1.36 -1.59 -0.63; H -1.09 -2.56 -1.06; N 1.71 -0.93 0.63; N 2.45 -0.36 1.37; O 2.49 0.68 2.03"}, {"saddle_between": "an intermediate with both the old and the new bonds and the products' complex, by descents on the potential, whose saddle is like this one", "imaginary_mode_cm-1": "621i", "enthalpy_over_the_free_reactants_at_298_K_kJ_mol": {"ωB97M-V": -86.4, "PW6B95-D3(BJ)": -76.8, "PBE0-D3(BJ)": -72.3, "r²SCAN-D4": -110.3, "range": "38.0 kJ/mol, 44% of their mean size", "signs": "agree"}, "of_which_zero_point_kJ_mol": -2.8, "entropy_at_298_K_J_mol_K": -155.2, "parting": ["N–O 1.55 Å, order 0.75"], "forming": ["Ru–O 1.99 Å, order 0.66"], "other_bonds_between_the_two": ["Ru–N 2.23 Å, order 0.39"], "charge_on_the_first_reactants_atoms_e": 0.37, "spin_on_them": 1.03, "structure_Å": "Ru 0.00 0.00 0.00; C -1.54 0.17 -3.00; H -2.13 -0.75 -2.88; H -2.16 1.02 -2.66; H -1.32 0.31 -4.07; C -0.26 0.10 -2.21; C 0.34 -1.15 -1.90; H -0.13 -2.08 -2.23; C 1.47 -1.19 -1.04; H 1.86 -2.16 -0.72; C 2.08 0.01 -0.56; C 3.28 -0.09 0.37; H 3.24 -1.09 0.82; C 3.24 0.93 1.51; H 4.07 0.74 2.22; H 3.36 1.96 1.14; H 2.29 0.86 2.06; C 4.58 0.02 -0.45; H 4.62 -0.74 -1.25; H 5.46 -0.12 0.20; H 4.66 1.01 -0.92; C 1.56 1.26 -0.98; H 2.00 2.19 -0.63; C 0.37 1.29 -1.75; H -0.10 2.25 -1.97; N -1.91 0.44 1.06; N -1.45 0.02 2.03; O 0.01 -0.51 1.92"}], "lowest_complexes_found": [{"what": "the products' complex", "enthalpy_over_the_free_reactants_at_298_K_kJ_mol": {"ωB97M-V": -301.8, "PW6B95-D3(BJ)": -299.3, "PBE0-D3(BJ)": -290.5, "r²SCAN-D4": -338.7, "range": "48.2 kJ/mol, 16% of their mean size", "signs": "agree"}, "entropy_at_298_K_J_mol_K": -138.0, "parting": ["N–O 2.70 Å, order 0.00"], "forming": ["Ru–O 1.77 Å, order 1.50"], "other_bonds_between_the_two": ["Ru–N 2.06 Å, order 0.43"], "charge_on_the_first_reactants_atoms_e": 0.37, "spin_on_them": 1.13}, {"what": "a partly reacted form", "enthalpy_over_the_free_reactants_at_298_K_kJ_mol": {"ωB97M-V": -86.8, "PW6B95-D3(BJ)": -78.6, "PBE0-D3(BJ)": -79.6, "r²SCAN-D4": -105.3, "range": "26.7 kJ/mol, 30% of their mean size", "signs": "agree"}, "entropy_at_298_K_J_mol_K": -157.3, "parting": ["N–O 1.34 Å, order 1.09"], "forming": ["Ru–O 2.08 Å, order 0.49"], "other_bonds_between_the_two": ["Ru–N 2.21 Å, order 0.42"], "charge_on_the_first_reactants_atoms_e": 0.39, "spin_on_them": 1.03}, {"what": "the reactants' complex", "enthalpy_over_the_free_reactants_at_298_K_kJ_mol": {"ωB97M-V": -75.7, "PW6B95-D3(BJ)": -80.6, "PBE0-D3(BJ)": -91.4, "r²SCAN-D4": -120.7, "range": "45.0 kJ/mol, 49% of their mean size", "signs": "agree"}, "entropy_at_298_K_J_mol_K": -152.1, "parting": ["N–O 1.22 Å, order 1.53"], "forming": ["Ru–O 3.09 Å, order 0.11"], "other_bonds_between_the_two": ["Ru–N 2.02 Å, order 0.87", "Ru–N 2.00 Å, order 0.61"], "charge_on_the_first_reactants_atoms_e": 0.43, "spin_on_them": 1.67}]}], "rates": {"whole_spin": "triplet", "°C": [100, 200, 300, 400], "log10_rate_constant_cm3_per_molecule_and_s": {"ωB97M-V": [-12.7, -13.1, -13.3, -13.5], "PW6B95-D3(BJ)": [-12.0, -12.5, -12.8, -13.1], "PBE0-D3(BJ)": [-10.9, -11.7, -12.2, -12.5], "r²SCAN-D4": [-9.5, -9.7, -10.3, -10.9], "range": [3.2, 3.4, 3.0, 2.6]}, "ωB97M-V_log10_chance_per_collision": [-3.3, -3.7, -4.0, -4.2], "ωB97M-V_limited_at_300_°C_by": "a saddle", "ωB97M-V_tunnelling_factor_at_the_highest_saddle": [1.0, 1.0, 1.0, 1.0]}, "doubts": ["N2O's saddles are easily missed. In 49 such reactions of carbonyls, half as many tries again raised three rates (6%) by two to six powers of ten, so a far faster path may exist.", "Some of these results are doubtful; see the notes after them."], "notes_on_the_results": {"doubts": ["DFT didn't confirm the potential's lowest saddle for a stage of the singlet path, so the one given is from its next, which was up to 39 kJ/mol higher.", "The rate is the triplet path's, which the products in their lowest spins can reach only by a change of spin. That crossing wasn't calculated, and can make it far slower, unless they can first form in that spin at little cost.", "Its highest saddle lies below the free reactants in electronic energy, where transition-state theory overstates the rate. No barrier was sought on the way into the complex before it."]}, "run_times": ["search over shapes, conformers and spins, with the learned potential OrbMol-v2, 2 runs (25 to 26 atoms): 113 to 196 s each on 16 vCPUs (AMD EPYC).", "ωB97X-D3(BJ) relaxations and vibrations, and single points in four functionals, in PySCF, 2 runs (25 to 26 atoms): 3,853 to 4,987 s each on 16 vCPUs (AMD EPYC).", "search over shapes, conformers and spins, with the learned potential OrbMol-v2, 2 runs (2 to 3 atoms): 12 to 19 s each on 4 vCPUs (AMD EPYC, Intel Xeon).", "ωB97X-D3(BJ) relaxations and vibrations, and single points in four functionals, in PySCF, 2 runs (2 to 3 atoms): 9 to 39 s each on 4 vCPUs (AMD EPYC).", "search for a reaction's path, with the learned potential OrbMol-v2, 4 runs (28 atoms): 1,898 to 3,521 s each on 16 vCPUs (AMD EPYC, Intel Xeon).", "ωB97X-D3(BJ) saddle search and vibrations, and single points in four functionals, in PySCF, 3 runs (28 atoms): 5,478 to 17,109 s each on 16 vCPUs (AMD EPYC, Intel Xeon).", "ωB97X-D3(BJ) descents from a saddle, in PySCF (28 atoms): 5,662 s on 16 vCPUs (Intel Xeon).", "ωB97X-D3(BJ) relaxation of a complex, its vibrations, and single points in four functionals, in PySCF, 3 runs (28 atoms): 7,007 to 8,242 s each on 16 vCPUs (AMD EPYC, Intel Xeon).", "ωB97X-V relaxations and vibrations, and single points in four functionals, in PySCF (25 atoms): 3,333 s on 32 vCPUs (Intel Xeon)."]}